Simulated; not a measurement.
{"series": "Vacancies, alone or with a guest, diffusing along the coincidence interface of NiAl(110) with two sheets of graphene", "what_changes": "the moving element", "about": "These values are gathered from the members' own records, and the series may have further members that aren't given here. A pair of members is compared in the methods that have both. The methods disagree on it if two put it in opposite orders, each by more than any stated margin, and it's otherwise too close to tell if one is within that margin. Signs are counted likewise. A percentage is null where the mean size is within the margin. Agreement between methods doesn't show that they're right.", "quantities": [{"quantity": "migration barrier in the easiest direction, in eV", "methods_and_checks": ["r²SCAN+rVV10 forms and saddles in the DFT code, from a learned potential's search, with the other methods as single points on those structures, scaled to their own lattices. They're at 0 K, with one defect in a small periodic cell. Each migration barrier counts from the lowest state in its own cell, so an interface that binds the mover can have a higher one than the crystal and still carry more. A migration barrier leaves out the cost of forming the defect. Antisites weren't sought beside a guest, while one of the host's own defects stands for any small group that was found with that atom less or more. Guests weren't tried inside the liner or cap. This sort missed its lab check, of activation energies along wires' interfaces. Differences between liners or caps were off by 0.39 eV, or 128% of their measured size. Real liners and caps are often amorphous, and ours are crystals."], "members": [{"member": "the Al vacancy", "note": "At the interface its lowest form is Ni on Al and an empty site of Ni, which in r²SCAN+rVV10 is 0.33 eV under the lowest listed one with no antisite. In the perfect crystal its lowest form is Ni on Al and an empty site of Ni, which in r²SCAN+rVV10 is 0.52 eV under the lowest listed one with no antisite.", "r²SCAN+rVV10": 1.56, "rev-vdW-DF2": 1.24, "RPBE+D4": 1.15}, {"member": "S in place of Ni, with one Ni vacancy", "r²SCAN+rVV10": 2.02, "rev-vdW-DF2": 1.74, "RPBE+D4": 2.07}, {"member": "Cl in place of Ni, with one Ni vacancy", "note": "For Cl in place of Ni, with one Ni vacancy, at the interface: its route along [001] passes a form with an atom on another element's site, and such routes weren't sought systematically.", "r²SCAN+rVV10": 2.67, "rev-vdW-DF2": 2.37, "RPBE+D4": 2.56}], "agreement": {"margin": 0.05, "all methods": {"on_each_member's_sign": {"agree": 3, "disagree": 0}, "on_each_pair's_order": {"agree": 3, "disagree": 0}}, "rev-vdW-DF2 against r²SCAN+rVV10": {"on_each_member's_sign": {"agree": 3, "disagree": 0}, "on_each_pair's_order": {"agree": 3, "disagree": 0}, "mean_difference": -0.3, "mean_absolute_difference_as_percent_of_the_mean_size": 14.4, "mean_absolute_difference_in_changes_between_members_as_percent_of_their_mean_size": 3.6}, "RPBE+D4 against r²SCAN+rVV10": {"on_each_member's_sign": {"agree": 3, "disagree": 0}, "on_each_pair's_order": {"agree": 3, "disagree": 0}, "mean_difference": -0.157, "mean_absolute_difference_as_percent_of_the_mean_size": 9.1, "mean_absolute_difference_in_changes_between_members_as_percent_of_their_mean_size": 41.4}}}, {"quantity": "segregation energy of the lowest state, in eV (negative where it's bound)", "methods_and_checks": ["r²SCAN+rVV10 forms and saddles in the DFT code, from a learned potential's search, with the other methods as single points on those structures, scaled to their own lattices. They're at 0 K, with one defect in a small periodic cell. Each migration barrier counts from the lowest state in its own cell, so an interface that binds the mover can have a higher one than the crystal and still carry more. A migration barrier leaves out the cost of forming the defect. Antisites weren't sought beside a guest, while one of the host's own defects stands for any small group that was found with that atom less or more. Guests weren't tried inside the liner or cap. This sort missed its lab check, of activation energies along wires' interfaces. Differences between liners or caps were off by 0.39 eV, or 128% of their measured size. Real liners and caps are often amorphous, and ours are crystals. "], "members": [{"member": "the Al vacancy", "note": "At the interface its lowest form is Ni on Al and an empty site of Ni, which in r²SCAN+rVV10 is 0.33 eV under the lowest listed one with no antisite. In the perfect crystal its lowest form is Ni on Al and an empty site of Ni, which in r²SCAN+rVV10 is 0.52 eV under the lowest listed one with no antisite.", "r²SCAN+rVV10": 0.13, "rev-vdW-DF2": 0.16, "RPBE+D4": 0.11}, {"member": "S in place of Ni, with one Ni vacancy", "r²SCAN+rVV10": -2.94, "rev-vdW-DF2": -2.54, "RPBE+D4": -2.63}, {"member": "Cl in place of Ni, with one Ni vacancy", "note": "For Cl in place of Ni, with one Ni vacancy, at the interface: its route along [001] passes a form with an atom on another element's site, and such routes weren't sought systematically.", "r²SCAN+rVV10": -4.27, "rev-vdW-DF2": -3.73, "RPBE+D4": -4.17}], "agreement": {"margin": 0.05, "all methods": {"on_each_member's_sign": {"agree": 3, "disagree": 0}, "on_each_pair's_order": {"agree": 3, "disagree": 0}}, "rev-vdW-DF2 against r²SCAN+rVV10": {"on_each_member's_sign": {"agree": 3, "disagree": 0}, "on_each_pair's_order": {"agree": 3, "disagree": 0}, "mean_difference": 0.323, "mean_absolute_difference_as_percent_of_the_mean_size": 13.2, "mean_absolute_difference_in_changes_between_members_as_percent_of_their_mean_size": 11.6}, "RPBE+D4 against r²SCAN+rVV10": {"on_each_member's_sign": {"agree": 3, "disagree": 0}, "on_each_pair's_order": {"agree": 3, "disagree": 0}, "mean_difference": 0.13, "mean_absolute_difference_as_percent_of_the_mean_size": 5.9, "mean_absolute_difference_in_changes_between_members_as_percent_of_their_mean_size": 7.5}}}, {"quantity": "migration barrier in the easiest direction less the perfect crystal's, in eV", "methods_and_checks": ["r²SCAN+rVV10 forms and saddles in the DFT code, from a learned potential's search, with the other methods as single points on those structures, scaled to their own lattices. They're at 0 K, with one defect in a small periodic cell. Each migration barrier counts from the lowest state in its own cell, so an interface that binds the mover can have a higher one than the crystal and still carry more. A migration barrier leaves out the cost of forming the defect. Antisites weren't sought beside a guest, while one of the host's own defects stands for any small group that was found with that atom less or more. Guests weren't tried inside the liner or cap. This sort missed its lab check, of activation energies along wires' interfaces. Differences between liners or caps were off by 0.39 eV, or 128% of their measured size. Real liners and caps are often amorphous, and ours are crystals."], "members": [{"member": "the Al vacancy", "note": "At the interface its lowest form is Ni on Al and an empty site of Ni, which in r²SCAN+rVV10 is 0.33 eV under the lowest listed one with no antisite. In the perfect crystal its lowest form is Ni on Al and an empty site of Ni, which in r²SCAN+rVV10 is 0.52 eV under the lowest listed one with no antisite.", "r²SCAN+rVV10": -0.51, "rev-vdW-DF2": -0.43, "RPBE+D4": -0.86}, {"member": "S in place of Ni, with one Ni vacancy", "r²SCAN+rVV10": -0.72, "rev-vdW-DF2": -0.62, "RPBE+D4": -0.61}, {"member": "Cl in place of Ni, with one Ni vacancy", "note": "For Cl in place of Ni, with one Ni vacancy, at the interface: its route along [001] passes a form with an atom on another element's site, and such routes weren't sought systematically.", "r²SCAN+rVV10": -0.41, "rev-vdW-DF2": -0.24, "RPBE+D4": -0.3}], "agreement": {"margin": 0.05, "all methods": {"on_each_member's_sign": {"agree": 3, "disagree": 0}, "on_each_pair's_order": {"agree": 2, "disagree": 1}}, "rev-vdW-DF2 against r²SCAN+rVV10": {"on_each_member's_sign": {"agree": 3, "disagree": 0}, "on_each_pair's_order": {"agree": 3, "disagree": 0}, "mean_difference": 0.117, "mean_absolute_difference_as_percent_of_the_mean_size": 21.3, "mean_absolute_difference_in_changes_between_members_as_percent_of_their_mean_size": 29.0}, "RPBE+D4 against r²SCAN+rVV10": {"on_each_member's_sign": {"agree": 3, "disagree": 0}, "on_each_pair's_order": {"agree": 2, "disagree": 1}, "mean_difference": -0.0433, "mean_absolute_difference_as_percent_of_the_mean_size": 34.8, "mean_absolute_difference_in_changes_between_members_as_percent_of_their_mean_size": 148.4}}}, {"quantity": "activation energy of that mover's dilute flux in the easiest direction less the perfect crystal's, in eV (with the segregation energy counted)", "methods_and_checks": ["r²SCAN+rVV10 forms and saddles in the DFT code, from a learned potential's search, with the other methods as single points on those structures, scaled to their own lattices. They're at 0 K, with one defect in a small periodic cell. Each migration barrier counts from the lowest state in its own cell, so an interface that binds the mover can have a higher one than the crystal and still carry more. A migration barrier leaves out the cost of forming the defect. Antisites weren't sought beside a guest, while one of the host's own defects stands for any small group that was found with that atom less or more. Guests weren't tried inside the liner or cap. This sort missed its lab check, of activation energies along wires' interfaces. Differences between liners or caps were off by 0.39 eV, or 128% of their measured size. Real liners and caps are often amorphous, and ours are crystals. "], "members": [{"member": "the Al vacancy", "note": "At the interface its lowest form is Ni on Al and an empty site of Ni, which in r²SCAN+rVV10 is 0.33 eV under the lowest listed one with no antisite. In the perfect crystal its lowest form is Ni on Al and an empty site of Ni, which in r²SCAN+rVV10 is 0.52 eV under the lowest listed one with no antisite.", "r²SCAN+rVV10": -0.37, "rev-vdW-DF2": -0.27, "RPBE+D4": -0.75}, {"member": "S in place of Ni, with one Ni vacancy", "r²SCAN+rVV10": -3.65, "rev-vdW-DF2": -3.16, "RPBE+D4": -3.24}, {"member": "Cl in place of Ni, with one Ni vacancy", "note": "For Cl in place of Ni, with one Ni vacancy, at the interface: its route along [001] passes a form with an atom on another element's site, and such routes weren't sought systematically.", "r²SCAN+rVV10": -4.67, "rev-vdW-DF2": -3.97, "RPBE+D4": -4.47}], "agreement": {"margin": 0.05, "all methods": {"on_each_member's_sign": {"agree": 3, "disagree": 0}, "on_each_pair's_order": {"agree": 3, "disagree": 0}}, "rev-vdW-DF2 against r²SCAN+rVV10": {"on_each_member's_sign": {"agree": 3, "disagree": 0}, "on_each_pair's_order": {"agree": 3, "disagree": 0}, "mean_difference": 0.43, "mean_absolute_difference_as_percent_of_the_mean_size": 14.8, "mean_absolute_difference_in_changes_between_members_as_percent_of_their_mean_size": 14.0}, "RPBE+D4 against r²SCAN+rVV10": {"on_each_member's_sign": {"agree": 3, "disagree": 0}, "on_each_pair's_order": {"agree": 3, "disagree": 0}, "mean_difference": 0.0767, "mean_absolute_difference_as_percent_of_the_mean_size": 11.4, "mean_absolute_difference_in_changes_between_members_as_percent_of_their_mean_size": 18.4}}}]}